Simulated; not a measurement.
{"formula": "CsAuBr6", "space_group": "P-1", "property": "orbital make-up of the electronic states", "method": {"name": "r²SCAN+rVV10, with Löwdin's projections of the states", "program": "our DFT code", "known_error": "In our tests on 61 crystals, our DFT code and VASP agreed within 0.05 eV on a centre and 1 point on a share nine times in ten, but another choice of orbitals often changes a share by 10 to 60% of itself, and typically moves a centre by 0.1 eV, or by 0.3 for an early metal's d and 0.7 for a metal's p."}, "notes": ["Our DFT code projects the states on free atoms' orbitals, made orthogonal by Löwdin's method, and our own script averages over energy, so counts and shares are approximate.", "A shell's centre is the mean energy of the middle 80% of its filled states, over all its element's atoms, and its marks are the means around their 10% and 90% points. Its count includes its share of the bonds, so a formally empty shell has one too.", "Energies are from the valence-band top, and states are counted down to −12 eV, or −17 for Cs 5p and Br 4p. A shell may have gaps between its marks, so its centre is a mean and needn't be a level. Weight in a distant band can pull a mark far out, and the centre too.", "The shares of the highest filled and the lowest empty state are means over any states that are degenerate with them. Those within 0.3 eV can differ, since a flatter band nearby can outweigh that state.", "The rest of the states lies in shells that aren't named, such as most elements' outer s, or in no orbital, as between the atoms. Most metals' empty p shells aren't projected on, so their neighbours' counts and shares take in part of that weight.", "The empty d shell of Cs isn't projected on, so the other atoms' shares take in part of that weight.", "These states are calculated without spin–orbit coupling, which would split Au 5d, Br 4p and Cs 5p.", "The remaining notes are on the crystal's structure and ground state.", "In our tests on compounds of Rh, Ir, Pd, Pt or Au with oxygen or a halogen, the gap in r²SCAN+rVV10 was typically 30 to 50% narrower than HSE06's, which may itself be too wide."], "structure": {"cell": {"a": 4.789, "b": 7.175, "c": 8.735, "alpha": 98.31, "beta": 91.5, "gamma": 113.99}, "sites": [["Cs", "1a", 0, 0, 0], ["Au", "1f", 0.5, 0, 0.5], ["Br", "2i", 0.2064, 0.5816, 0.1046], ["Br", "2i", 0.2998, 0.2358, 0.638], ["Br", "2i", 0.347, 0.7783, 0.6983]], "relaxed_in": "r²SCAN+rVV10", "starting_structure": "a guess, made by putting other elements into another crystal's structure, and relaxing or resizing it with learned potentials"}, "values": {"filled_shells": {"Cs 5p": {"electrons_per_atom": 6.0, "centre_eV": -6.79, "lower_mark_eV": -6.9, "upper_mark_eV": -6.5}, "Au 5d": {"electrons_per_atom": 9.2, "centre_eV": -3.81, "lower_mark_eV": -5.3, "upper_mark_eV": -1.5}, "Br 4p": {"electrons_per_atom": 5.3, "centre_eV": -1.73, "lower_mark_eV": -4.5, "upper_mark_eV": -0.3}}, "shares_within_0.3_eV_of_the_valence_band_top_percent": {"Br 4p": 95, "Au 5d": 4, "the rest": 1}, "shares_within_0.3_eV_of_the_conduction_band_bottom_percent": {"Br 4p": 69, "Au 5d": 27, "the rest": 4}, "shares_of_the_highest_filled_state_percent": {"Br 4p": 99, "the rest": 1}, "shares_of_the_lowest_empty_state_percent": {"Br 4p": 67, "Au 5d": 28, "the rest": 4}}, "ground_state": {"method": "r²SCAN+rVV10", "program": "our DFT code", "energy_above_hull_meV_per_atom": 4, "magnetic_order": "none"}, "notes_on_the_results": {"notes": ["The highest energy at which Cs 5p holds most of the states is −6.65 eV, and the next band begins 1.15 eV above that."]}, "run_times": {"this_property": ["Our DFT code, r²SCAN+rVV10 single point with density of states (8 atoms, 72 k-points, 756-point k-mesh for the density of states): 61 s on 16 vCPUs (Intel Xeon)."]}}